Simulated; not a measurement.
{"title": "Diffusion of Na through IrSi, as an interstitial", "series": ["Guests in IrSi, between the sites", "Na in silicides, between the sites"], "method": "Plane-wave PAW DFT in our DFT code, in a neutral periodic cell of the ideal crystal, of fixed size, at 0 K, with no zero-point energy or spin–orbit coupling. The learned potential PET-OMat-S 1.0 proposed starting structures, and gives none of the values. r²SCAN relaxed them with quicker settings: a 2×2×2 k-mesh, a smearing of 0.2 eV, coarser grids, larger cores for a host's late metals, and plane waves that fade out around 390 eV. r²SCAN's energies are single points at those structures, on a 6×6×5 mesh (interpolated from a coarser one) with that cutoff at 570 eV and a search for lower electronic and magnetic states, and are extrapolated from a smearing of 0.1 eV to none. PBEsol, RPBE and optB86b-vdW gave single points on the coarse mesh, with spin only where r²SCAN has moments and with those structures stretched to each one's own lattice, and take r²SCAN's correction for the mesh.", "search": "The potential found 21 forms and tried 58 paths between them. r²SCAN then made 21 relaxations, screened the saddles that could matter by single points, and made 11 climbing-image elastic bands, from bent starts. No saddle's vibrations were calculated. The search lets the guest push out a host atom that stays near, but adds no other defect to the ideal crystal. This is diffusion through the perfect lattice, while in a real film grain boundaries are often much faster.", "definitions": "The migration barrier is the highest saddle of the lowest path found on which the guest can travel without end, over the defect's lowest form. The highest saddle over the guest's own element is the solution energy plus the barrier. The guest comes from body-centred cubic Na. A relaxation volume is by how much the defect would swell the crystal at a fixed shape (which the bulk modulus also assumes), and directions are on the conventional cell's three axes.", "known_errors": "Interstitials' barriers in compounds haven't been checked against measurements. In tests, a final mesh 1.6 times as dense moved 9 barriers by 0.01 eV on average (0.4% of their size, and 0.03 eV at most), and 21 vacancies' formation energies by 0.03 eV on average (1.4% of their size, and 0.13 eV at most). Cells of twice the size moved 14 barriers by 0.09 eV on average (3.0% of their size, and 0.39 eV at most), and 12 vacancies' formation energies by 0.07 eV on average (2.3% of their size, and 0.29 eV at most). VASP in our DFT code's place moved 7 barriers by 0.01 eV on average (0.3% of their size, and 0.02 eV at most), and 4 vacancies' formation energies by 0.01 eV on average (0.3% of their size, and 0.02 eV at most). The search can miss a lower path or form. Of 53 routes that a test searched again, twice as hard and with other potentials, 4 ended with a saddle or a resting form over 0.1 eV lower, and 2 with one that much higher, by up to 23% of the barrier. ", "host": {"name": "IrSi", "structure": "MnP type", "space_group": "Pnma (62)", "r²SCAN lattice constants, Å": [5.54, 3.259, 6.265], "r²SCAN bulk modulus, GPa": 242, "supercell": "96 sites, at least 11.61 Å from their images", "formation energy, eV per atom": {"r²SCAN": -0.73, "PBEsol": -0.73, "RPBE": -0.66, "optB86b-vdW": -0.65}, "r²SCAN mean Bader charges, e": {"Ir": -1.32, "Si": 1.32}, "r²SCAN chemical potentials, in eV from the pure elements'": {"Ir-rich": {"Ir": 0.0, "Si": -1.46}, "Si-rich": {"Ir": -1.46, "Si": 0.0}}}, "values": {"migration barrier, eV": {"r²SCAN": 1.92, "PBEsol": 1.72, "RPBE": 1.93, "optB86b-vdW": 1.77}, "solution energy, eV": {"r²SCAN": 3.15, "PBEsol": 3.44, "RPBE": 3.13, "optB86b-vdW": 3.01}, "highest saddle over the guest's own element, eV": {"r²SCAN": 5.07, "PBEsol": 5.16, "RPBE": 5.06, "optB86b-vdW": 4.78}, "directions": "That barrier is for travel along [0 1 0] or any equivalent.", "migration barrier in all three dimensions, eV": {"r²SCAN": 2.26, "PBEsol": 2.12, "RPBE": 2.25, "optB86b-vdW": 2.13}, "with the guest never resting on a host atom's site": {"lowest such form over the lowest of all, eV": {"r²SCAN": 1.18, "PBEsol": 1.18, "RPBE": 1.23, "optB86b-vdW": 1.23}, "migration barrier from that form, eV": {"r²SCAN": 1.08, "PBEsol": 0.94, "RPBE": 1.02, "optB86b-vdW": 0.89}}, "agreement": "r²SCAN, PBEsol, RPBE and optB86b-vdW put the migration barrier from 1.72 to 1.93 eV, a spread of 11% of r²SCAN's value."}, "rates": {"about": "Each is log₁₀ of a rate in s⁻¹, as ν exp(−E/kT) with that functional's energy. ν is 4.4 THz, the frequency in a sine-shaped well of the limiting hop's r²SCAN height, length and mass. That leaves out the entropy and the number of equivalent hops, which can add two or more decades, and an error of 0.1 eV is 0.75 decades at 400 °C.", "one interstitial's passages over the highest saddle": {"100 °C": {"r²SCAN": -13.3, "PBEsol": -10.6, "RPBE": -13.4, "optB86b-vdW": -11.3}, "400 °C": {"r²SCAN": -1.7, "PBEsol": -0.2, "RPBE": -1.8, "optB86b-vdW": -0.6}, "800 °C": {"r²SCAN": 3.6, "PBEsol": 4.6, "RPBE": 3.6, "optB86b-vdW": 4.3}}}, "the lowest form, in r²SCAN": {"form": "The guest is on a site of Ir, 0.18 Å from its centre. An atom of Ir (2.7 Å from the guest) lies off the sites, 2.24 Å from an atom of Si.", "guest's nearest atoms' distances, Å": {"Si": [2.61, 2.63, 2.64, 2.81, 2.82, 2.85], "Ir": [2.69, 2.86, 2.89, 2.93, 2.94]}, "guest's Bader charge, e": 0.77, "guest's Bader volume, Å³": 6.7, "guest's moment, μB": 0.0, "relaxation volume, Å³": 24.3, "atoms around the guest (x y z from it, Å)": "Si -1.93 0.00 -1.75; Si 1.88 1.69 -0.75; Si 1.88 -1.69 -0.75; Ir -0.99 0.00 2.50; Si -1.00 2.06 1.64; Si -1.00 -2.06 1.64; Si 1.30 0.00 2.53; Ir -2.81 0.00 0.56; Ir 2.80 0.00 0.69; Ir 0.03 1.71 -2.39; Ir 0.03 -1.71 -2.39; Ir 0.11 3.41 0.13; Ir 0.11 -3.41 0.13"}, "the highest saddle, in r²SCAN": {"on a hop in which": "an atom of Si moves 1.95 Å and the guest moves 1.81 Å", "guest's nearest atoms' distances, Å": {"Si": [2.37, 2.37, 2.37, 2.47], "Ir": [2.44, 2.54, 2.56, 2.59, 2.68, 2.82]}, "guest's Bader charge, e": 0.71, "guest's Bader volume, Å³": 5.3, "guest's moment, μB": 0.0, "relaxation volume, Å³": 18.3, "atoms around the guest (x y z from it, Å)": "Si 0.30 -1.54 -1.77; Si 0.33 2.12 -1.02; Si -0.57 0.19 2.30; Ir -1.54 -1.70 0.84; Si 2.46 0.17 -0.08; Ir -1.49 0.35 -2.03; Ir 1.39 -1.65 1.38; Ir -1.48 1.99 0.74; Ir 1.34 1.96 1.24; Ir 1.29 0.44 -2.47; Si -3.12 0.18 -0.17"}, "path": {"about": "Energies here are r²SCAN's with the quicker settings, over form A, which is the lowest with the final ones. These hops can be repeated without end, and each round advances the guest by 3.26 Å along [0 1 0] on average.", "forms": {"A": {"energy, eV": 0.0, "form": "The guest is on a site of Ir, 0.18 Å from its centre. An atom of Ir (2.7 Å from the guest) lies off the sites, 2.24 Å from an atom of Si."}, "B": {"energy, eV": 0.75, "form": "The guest is on a site of Ir, 0.38 Å from its centre. An atom of Ir (2.6 Å from the guest) lies off the sites, 2.25 Å from an atom of Si."}, "C": {"energy, eV": 1.13, "form": "The guest is on a site of Si, 0.32 Å from its centre. An atom of Si (2.4 Å from the guest) lies off the sites, 2.37 Å from an atom of Si."}, "D": {"energy, eV": 1.64, "form": "The guest lies off the sites, 1.97 Å from the nearest."}}, "hops": [{"from": "B", "to": "C", "in which": "the guest moves 2.04 Å, an atom of Ir moves 2.01 Å and an atom of Si moves 1.92 Å", "top, eV": 1.74}, {"from": "C", "to": "D", "in which": "an atom of Si moves 1.95 Å and the guest moves 1.81 Å", "top, eV": 1.87}, {"from": "D", "to": "C", "in which": "an atom of Si moves 1.95 Å and the guest moves 1.81 Å", "top, eV": 1.87}, {"from": "C", "to": "B", "in which": "the guest moves 2.04 Å, an atom of Ir moves 2.01 Å and an atom of Si moves 1.92 Å", "top, eV": 1.74}]}, "run_times": ["r²SCAN relaxation of the perfect supercell, in our DFT code (96 atoms): 40 s on 16 vCPUs (AMD EPYC).", "r²SCAN single points at the full cutoff, on the fine mesh with a search for lower electronic states, and on the coarse mesh, in our DFT code, 7 runs (96 to 97 atoms): 29 to 37 s each on one H100.", "single points in PBEsol, RPBE, optB86b-vdW, in our DFT code, 2 runs (96 to 97 atoms): 12 to 31 s each on one H100.", "relaxations of a reference crystal or molecule in each functional, in our DFT code, 8 runs (1 to 8 atoms): 8 to 105 s each on 8 vCPUs (AMD EPYC).", "a search for forms and paths with the learned potential PET-OMat-S 1.0, which only proposes structures (97 atoms): 605 s on 8 vCPUs (AMD EPYC).", "a stretch of the search for the lowest path, which is many r²SCAN relaxations and elastic bands, in our DFT code (97 atoms): 211 s on one H100."]}